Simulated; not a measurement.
{"formula": "Y3In11", "space_group": "Immm", "property": "orbital make-up of the electronic states", "method": {"name": "r²SCAN, with Löwdin's projections of the states", "program": "our DFT code", "known_error": "In our tests on 61 crystals, our DFT code and VASP agreed within 0.05 eV on a centre and 1 point on a share nine times in ten, but another choice of orbitals often changes a share by 10 to 60% of itself, and typically moves a centre by 0.1 eV, or by 0.3 for an early metal's d and 0.7 for a metal's p."}, "notes": ["Our DFT code projects the states on free atoms' orbitals, made orthogonal by Löwdin's method, and our own script averages over energy, so counts and shares are approximate.", "A shell's centre is the mean energy of the middle 80% of its filled states, over all its element's atoms, and its marks are the means around their 10% and 90% points. Its count includes its share of the bonds, so a formally empty shell has one too.", "Energies are from the Fermi level, and states are counted down to −17 eV. A shell may have gaps between its marks, so its centre is a mean and needn't be a level. Weight in a distant band can pull a mark far out, and the centre too.", "Densities of states are of both spins, and are converged to about 5%, except beside narrow peaks and in dips. Those at the Fermi level are averaged over about 0.1 eV, so beside a steep edge they take in its tail.", "The rest of the states lies in shells that aren't named, such as most elements' outer s, or in no orbital, as between the atoms. Most metals' empty p shells aren't projected on, so their neighbours' counts and shares take in part of that weight.", "The d shell of Y is wide enough to take in part of the neighbours' states, so its weight in the filled states and at the Fermi level can be too high.", "These states are calculated without spin–orbit coupling, which would split In 5p."], "values": {"filled_shells": {"Y 4d": {"electrons_per_atom": 2.1, "centre_eV": -2.11, "lower_mark_eV": -6.1, "upper_mark_eV": -0.3}, "In 5s": {"electrons_per_atom": 1.1, "centre_eV": -5.74, "lower_mark_eV": -9.1, "upper_mark_eV": -1.5}, "In 5p": {"electrons_per_atom": 2.0, "centre_eV": -3.51, "lower_mark_eV": -7.8, "upper_mark_eV": -0.9}}, "states_at_the_fermi_level_per_eV_per_atom": 0.45, "mean_states_per_eV_per_atom_in_ranges_from_the_fermi_level": {"−1.5 to 0 eV": 0.41, "−0.3 to 0 eV": 0.41, "0 to 0.3 eV": 0.48, "0 to 1.5 eV": 0.64}, "shares_at_the_fermi_level_percent": {"In 5p": 41, "Y 4d": 33, "In 5s": 20, "the rest": 6}, "states_at_the_fermi_level_per_eV_per_atom_of_its_element": {"Y 4d": 0.7, "In 5s": 0.11, "In 5p": 0.23}}, "structure": {"cell": {"a": 4.484, "b": 12.271, "c": 13.168}, "sites": [["Y", "2a", 0, 0, 0], ["Y", "4i", 0, 0, 0.3118], ["In", "2d", 0.5, 0, 0.5], ["In", "4h", 0, 0.1818, 0.5], ["In", "8l", 0, 0.2811, 0.1519], ["In", "8l", 0, 0.3829, 0.3546]], "relaxed_in": "r²SCAN", "starting_structure": "a guess, made by putting other elements into a known structure and scaling its cell"}, "ground_state": {"method": "r²SCAN", "program": "our DFT code", "energy_above_hull_meV_per_atom": 157, "magnetic_order": "none"}, "notes_on_the_results": {"notes": ["Within 1.5 eV of the Fermi level the density of states, per eV and atom and averaged over about 0.1 eV, is highest (0.81) at +1.40 eV. Within 1.5 eV of the Fermi level it is lowest (0.32) at −0.45 eV."]}, "run_times": {"this_property": ["Our DFT code, r²SCAN single point with density of states (14 atoms, 9×9×9 k-mesh, 16×16×16 k-mesh for the density of states): 2.0 min on 16 vCPUs (AMD EPYC)."]}}